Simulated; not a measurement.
{"material": "Fm-3m Cu(111) on Fd-3m Si(111)", "family": "metals on semiconductors and insulators", "design": {"substrate": "Si", "film": "Cu", "fit": 1}, "method": "One abrupt interface between two stoichiometric slabs in vacuum, at 0 K, with the film strained to the substrate. Indices are on the axes of each space group's standard setting. Each crystal was relaxed beforehand in r²SCAN+rVV10 in VASP. The learned potential PET-MAD ranked its faces and endings, and with D3 chose the arrangement, and but for magnetic metals and some other magnets set the film's thinning and inner displacements and each slab's far face, which DFT holds as they are. r²SCAN+rVV10 in our DFT code (PAW, 480 eV, dipole correction) relaxed up to 6 Å on each side of the interface, and the same atoms of each slab alone, for up to three pairs of endings. The values are those of the pair with the highest work of separation less the cost of its two cuts, which is the potential's less what the bare slabs gain in DFT. Band edges are those of the unstrained bulk crystals in HSE06, plus any spin–orbit shift from r²SCAN in VASP, lined up by the atoms' potentials in each slab's middle, and followed to the interface along any field there.", "check_against_measurements": {"summary": "The barriers were compared with published measurements on 249 pairs, whatever face was measured and with a pair's two barriers related by its measured gap, and were 0.45 eV off for electrons and 0.53 for holes (root mean square), with the largest misses on wide gaps. Their differences between two substrates under one metal beat predicting none, though for electrons only narrowly without the gaps of over 5 eV, but those between two metals on one substrate didn't: they were 0.44 eV off against 0.38, though 70% of those measured at 0.2 eV or more had the right sign. The works were compared with those of 62 pairs, mostly from liquid drops on ceramics or glass and then raised by 28% (the median by which the solid metals' calculated surface energies exceed their liquids' measured surface tensions), and were 0.76 J/m² too high on average, most of all on nitrides, SiC and diamond, and their differences were worse than predicting none (1.04 against 0.54 J/m²). The dipole is unchecked. Where two metals' barriers were calculated to differ by 0.65 eV or more, the measured difference was typically a third of that, so a ranking of metals is the calculation's, and may not hold in real contacts. The 25 electron barriers that were calculated at 0.6 eV or less, with 1.5 eV or more for holes, were 0.5 eV too low on average. About a fifth of the library was added after this comparison: most of its magnets, ordered alloys and semimetals, every crystal of over 24 atoms, and those with Pr, Nd or a noble gas. Eleven electron barriers with those metals, seven of them Cr's, were then 0.77 eV off, or 0.43 without Cr on BN, which was 2.2 eV too low. Three more were stopped unfinished.", "properties": {"electron barrier": {"bar": "missed, with an error in a change of substrate of 0.63 eV, against a bar of 0.40 and 1.31 for predicting no change", "least_change_taken_as_resolved": "0.65 eV"}, "hole barrier": {"bar": "missed, with an error in a change of substrate of 0.80 eV, against a bar of 0.40 and 1.71 for predicting no change", "least_change_taken_as_resolved": "0.8 eV"}}, "failed": {"a barrier's change between two metals on one substrate": "an error of 0.44 eV, against a bar of 0.40 and 0.38 for predicting no change", "work of separation": "an error in a change of 1.04 J/m², against a bar of 0.45 and 0.54 for predicting no change"}}, "warnings": ["Nothing tests how far the two crystals would react in time, or whether this interface could be grown. Other faces, endings or oxygen contents can give very different values."], "caution": "Some of these results are doubtful; see the notes after them.", "substrate": {"formula": "Si", "space_group": "Fd-3m", "lattice_lengths_A": [5.431, 5.431, 5.431], "face": "(111)", "cells_in_the_ending": 1, "outer_planes_before_relaxing": "Si, Si at 0.8 Å", "hse06_gap_eV": 1.12, "r2scan_rvv10_gap_without_spin_orbit_coupling_eV": 0.72, "spin_orbit_coupling_included": false}, "film": {"formula": "Cu", "space_group": "Fm-3m", "lattice_lengths_A": [3.569, 3.569, 3.569], "face": "(111)", "cells_in_the_ending": 1, "outer_planes_before_relaxing": "Cu, Cu at 2.1 Å", "note": "The lattice lengths are the unstrained crystal's, and the bare levels the strained film's.", "bare_work_function_eV": 4.94}, "fit": "7 cells of Cu(111) on 3 of Si(111), with [2-31] along [1-21], in 38.3 Å² and 93 atoms; the film is strained by −0.4% and −0.4% in the plane and +0.2% along its normal", "values": {"electron_barrier_eV": 0.72, "hole_barrier_eV": 0.39, "shortest_distance_across_A": 2.31}, "standard_errors": {}, "definitions": {"electron_barrier_eV": "The substrate's conduction edge less the Fermi level.", "hole_barrier_eV": "The Fermi level less the substrate's valence edge.", "shortest_distance_across_A": "The shortest distance between an atom of the substrate and one of the film."}, "search": ["the learned potential PET-MAD, with D3's dispersion, relaxed 32 placings, and has a work of separation of 3.09 J/m² for this one", "Si ends, before relaxing and in one cell of its face, in Si, Si at 0.8 Å", "the far face of Si, away from the interface, is capped with hydrogen, which the count of atoms includes"], "bonding": "shortest distance across 2.31 Å (Cu–Si, the film's atom first); contacts within 1.17 times their covalent radii and 0.7 Å of both atoms' shortest: Cu–Si 26.1 per nm² at 2.31–2.83 Å", "structure": {"cell_A": [[0.0, 6.652, 0.0], [-5.76, -3.326, 0.0], [0.0, 0.0, 50.4]], "symbols": "Si Si Si Si Si Si Si Si Si Si Si Si Si Si Si Si H Si Si Si Si Si Si Si Si Si Si Si Si Si Si Si Si H Si Si Si Si Si Si Si Si Si Si Si Si Si Si Si Si H Cu Cu Cu Cu Cu Cu Cu Cu Cu Cu Cu Cu Cu Cu Cu Cu Cu Cu Cu Cu Cu Cu Cu Cu Cu Cu Cu Cu Cu Cu Cu Cu Cu Cu Cu Cu Cu Cu Cu Cu Cu Cu", "substrate_atoms": 51, "positions_from_the_learned_potential_A": [[-3.83, 0.0, 8.47], [-1.91, 1.11, 9.23], [-1.91, 1.11, 11.57], [-3.83, 2.22, 12.35], [-3.84, 2.22, 14.7], [-3.84, -0.0, 15.48], [-3.84, -0.0, 17.84], [-1.92, 1.11, 18.62], [-1.92, 1.11, 20.97], [-3.84, 2.22, 21.76], [-3.84, 2.22, 24.11], [-3.84, 0.0, 24.89], [-3.86, -0.02, 27.24], [-1.93, 1.1, 27.94], [-1.93, 1.1, 30.26], [-3.82, 2.15, 31.2], [-3.83, 0.01, 6.98], [-5.75, 3.33, 8.47], [-3.83, 4.44, 9.23], [-3.83, 4.44, 11.57], [-5.75, -1.11, 12.35], [-0.0, 2.22, 14.7], [-5.76, 3.33, 15.48], [-5.76, 3.33, 17.84], [-3.84, -2.22, 18.62], [-3.84, -2.22, 20.97], [-5.76, -1.11, 21.76], [-5.76, -1.11, 24.11], [-5.76, 3.33, 24.89], [-5.75, 3.32, 27.24], [-3.85, 4.43, 28.09], [-3.85, -2.22, 30.49], [-0.08, 2.22, 31.19], [-5.75, 3.33, 6.98], [-1.91, 3.33, 8.47], [-5.75, 1.11, 9.23], [-5.75, 1.11, 11.57], [-1.91, 5.55, 12.35], [-1.92, -1.11, 14.7], [-1.92, 3.33, 15.48], [-1.92, 3.33, 17.84], [-0.0, 4.43, 18.62], [-0.0, 4.43, 20.97], [-1.92, 5.54, 21.76], [-1.92, 5.54, 24.11], [-1.92, 3.33, 24.89], [-1.94, 3.34, 27.24], [-0.01, 4.43, 28.03], [-0.01, 4.43, 30.4], [-1.89, -1.06, 31.19], [-1.91, 3.33, 6.98], [-2.99, 0.21, 43.42], [-4.08, -0.74, 41.39], [-4.37, 0.68, 39.35], [-2.99, 0.2, 37.32], [-4.09, -0.74, 35.29], [-4.35, 0.7, 33.18], [-0.52, 0.68, 43.42], [-1.62, -0.27, 41.39], [-1.9, 1.16, 39.35], [-0.52, 0.69, 37.31], [-1.6, -0.24, 35.26], [-1.9, 1.15, 32.92], [-1.34, 4.96, 43.42], [-2.44, 4.01, 41.39], [-2.72, -1.22, 39.35], [-1.34, 4.96, 37.3], [-2.44, 4.0, 35.29], [-2.72, -1.23, 33.31], [-3.81, -2.17, 43.42], [-4.91, 3.53, 41.39], [-5.19, -1.69, 39.35], [-3.82, -2.17, 37.33], [-4.92, 3.52, 35.29], [-5.19, -1.7, 33.31], [-4.63, 2.11, 43.42], [-5.73, 1.16, 41.39], [-0.25, 5.91, 39.35], [-4.64, 2.1, 37.3], [-5.74, 1.15, 35.24], [-0.28, 5.89, 33.16], [-5.46, -0.27, 43.42], [-0.79, 2.11, 41.39], [-1.08, 3.53, 39.35], [-5.47, -0.27, 37.31], [-0.83, 2.11, 35.26], [-1.06, 3.51, 33.16], [-2.17, 2.58, 43.42], [-3.26, 1.63, 41.39], [-3.54, 3.06, 39.35], [-2.18, 2.58, 37.32], [-3.25, 1.6, 35.26], [-3.55, 3.05, 33.3]], "relaxed_positions_A": [[-3.83, 0.0, 8.47], [-1.91, 1.11, 9.23], [-1.91, 1.11, 11.57], [-3.83, 2.22, 12.35], [-3.84, 2.22, 14.7], [-3.84, 0.0, 15.48], [-3.84, 0.0, 17.84], [-1.92, 1.11, 18.62], [-1.92, 1.11, 20.97], [-3.84, 2.22, 21.76], [-3.84, 2.22, 24.11], [-3.84, 0.0, 24.89], [-3.85, -0.02, 27.24], [-1.92, 1.11, 27.95], [-1.92, 1.11, 30.28], [-3.82, 2.16, 31.21], [-3.83, 0.01, 6.98], [-5.75, 3.33, 8.47], [-3.83, 4.44, 9.23], [-3.83, 4.44, 11.57], [-5.75, -1.11, 12.35], [0.0, 2.22, 14.7], [-5.76, 3.33, 15.48], [-5.76, 3.33, 17.84], [-3.84, -2.22, 18.62], [-3.84, -2.22, 20.97], [-5.76, -1.11, 21.76], [-5.76, -1.11, 24.11], [-5.76, 3.33, 24.89], [-5.74, 3.32, 27.24], [-3.84, 4.43, 28.08], [-3.84, -2.21, 30.48], [-0.07, 2.23, 31.21], [-5.75, 3.33, 6.98], [-1.91, 3.33, 8.47], [-5.75, 1.11, 9.23], [-5.75, 1.11, 11.57], [-1.91, 5.55, 12.35], [-1.92, -1.11, 14.7], [-1.92, 3.33, 15.48], [-1.92, 3.33, 17.84], [0.0, 4.43, 18.62], [0.0, 4.43, 20.97], [-1.92, 5.54, 21.76], [-1.92, 5.54, 24.11], [-1.92, 3.33, 24.89], [-1.93, 3.34, 27.24], [-0.0, 4.43, 28.02], [-0.0, 4.44, 30.38], [-1.88, -1.05, 31.21], [-1.91, 3.33, 6.98], [-2.98, 0.21, 43.51], [-4.08, -0.74, 41.47], [-4.36, 0.68, 39.44], [-2.99, 0.19, 37.38], [-4.09, -0.75, 35.34], [-4.36, 0.7, 33.23], [-0.51, 0.68, 43.51], [-1.61, -0.27, 41.47], [-1.89, 1.16, 39.44], [-0.51, 0.68, 37.38], [-1.61, -0.24, 35.32], [-1.9, 1.15, 32.98], [-1.34, 4.96, 43.51], [-2.43, 4.01, 41.47], [-2.72, -1.22, 39.44], [-1.34, 4.96, 37.37], [-2.45, 3.99, 35.34], [-2.71, -1.23, 33.35], [-3.81, -2.17, 43.51], [-4.9, 3.53, 41.47], [-5.19, -1.7, 39.44], [-3.81, -2.18, 37.39], [-4.92, 3.52, 35.34], [-5.2, -1.69, 33.35], [-4.63, 2.11, 43.51], [-5.73, 1.16, 41.47], [-0.25, 5.91, 39.44], [-4.63, 2.09, 37.37], [-5.74, 1.15, 35.3], [-0.29, 5.9, 33.22], [-5.45, -0.27, 43.51], [-0.79, 2.11, 41.47], [-1.07, 3.53, 39.44], [-5.47, -0.28, 37.37], [-0.84, 2.1, 35.32], [-1.07, 3.5, 33.22], [-2.16, 2.58, 43.51], [-3.26, 1.63, 41.47], [-3.54, 3.06, 39.44], [-2.17, 2.58, 37.38], [-3.25, 1.59, 35.31], [-3.56, 3.04, 33.34]], "largest_force_eV_per_A": 0.016}, "notes_on_the_results": {"warnings": ["Alone, the slab of Si has states deep in its gap, as a face that isn't fully reconstructed does. Its bare levels, the dipole and the work may therefore be far from a real surface's, and so may the line-up where the crystals hardly bond."]}, "run_times": ["structure search with the learned potential PET-MAD and D3 (93 atoms): 227 s on 16 vCPUs (AMD EPYC).", "r²SCAN+rVV10 potentials and edges of a bulk crystal in our DFT code (2 atoms): 5 s on 16 vCPUs (Intel Xeon).", "HSE06 band edges of a bulk crystal in our DFT code (2 atoms): 6 s on 16 vCPUs (Intel Xeon).", "r²SCAN+rVV10 relaxation of a slab in our DFT code, 3 runs (42 to 93 atoms): 66 to 370 s each on 16 vCPUs (AMD EPYC).", "r²SCAN+rVV10 single point of a slab in our DFT code, 3 runs (42 to 93 atoms): 44 to 370 s each on 16 vCPUs (AMD EPYC)."]}